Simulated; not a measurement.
{"step": "chd* → cyclo[CH2CHCHCHCHCH]* + H*", "abbreviations": {"chd": "1,3-cyclohexadiene, C6H8"}, "face": "Pt(111)", "method": "r²SCAN+rVV10 single points in two plane-wave PAW programs, our DFT code and VASP 6.6.1 (at 600 eV, mostly on its GW or hard potentials, with real-space projectors and from a rough start in RPBE), on a saddle and the minima on its two sides, as rev-vdW-DF2 made them from a learned potential's path. They share the slab of 76 atoms, the k-mesh and the smearing. Both values are without spin, so that they can be compared. rev-vdW-DF2 found no moment at the saddle, though r²SCAN may have a lower, magnetic state. The minima needn't be the lowest states of the reactants and products, and a star marks what is adsorbed. This tests the programs, and says nothing of the functional's own error.", "bonded": {"before": "C to 1 Pt (×4)", "top": "C to 1 Pt (×5); H to 1 Pt", "after": "C to 1 Pt (×5); H to 3 Pt"}, "top_above_the_minimum_before_it_eV": {"our DFT code": 0.598, "VASP": 0.601, "difference": "0.003 eV, 0.5% of their mean size"}, "top_above_the_minimum_after_it_eV": {"our DFT code": 0.974, "VASP": 0.978, "difference": "0.004 eV, 0.4% of their mean size"}, "run_times": ["r²SCAN+rVV10 single point on a slab in our DFT code, with a search for lower electronic states, 3 runs (90 atoms): 273 to 552 s each on 16 vCPUs (AMD EPYC, Intel Xeon)."]}